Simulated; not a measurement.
{"series": "Adsorption of the chlorosilanes on bare anatase TiO₂(001)", "what_changes": "the number of Cl", "about": "These values are gathered from the members' own records, and the series may have further members that aren't given here. A pair of members is compared in the methods that have both. The methods disagree on it if two put it in opposite orders, each by more than any stated margin, and it's otherwise too close to tell if one is within that margin. Signs are counted likewise. A percentage is null where the mean size is within the margin. Agreement between methods doesn't show that they're right.", "quantities": [{"quantity": "adsorption energy, in eV", "methods_and_checks": ["Plane-wave PAW DFT, with one adsorbate in a periodic slab's cell. A learned potential proposed the poses, r²SCAN+rVV10 relaxed the best, and the other functionals took its lowest structure, which they relaxed again on metals and left as it was elsewhere, so another form may be lower in them. Each value is for the lowest structure found in which the adsorbate stays whole, counted from the clean slab and the free adsorbate, and is negative for binding. A member that reacted in every start, or in effect in its lowest structure, is missing. Reactions weren't searched for and no barrier was calculated, so a member with no remark on a lower product may be only metastable too. Members can also differ in their cell, as each one's coverage shows, and unlike surfaces in their slab's thickness and in how fully they're ended."], "members": [{"member": "SiH4", "note": "0.8 per nm²; Si bonded to the surface's O at 1.64 Å; counted from a metastable form of the clean slab; the search also met a lower product of a reaction, at -1.44 eV in r²SCAN+rVV10; its class is unchecked against measurements", "r²SCAN+rVV10": -1.27, "rev-vdW-DF2": -0.92, "RPBE-D3": -0.72, "HSE06-D3": -1.41, "ωB97M-V": -1.14}, {"member": "SiH2Cl2", "note": "0.8 per nm²; Cl bonded to the surface's Ti at 2.41 Å, with 1 Si–Cl bond much stretched; counted from a metastable form of the clean slab; the search also met a lower product of a reaction, at -2.68 eV in r²SCAN+rVV10; its class is unchecked against measurements; its own record has a doubt", "r²SCAN+rVV10": -2.0, "rev-vdW-DF2": -1.63, "RPBE-D3": -1.42, "HSE06-D3": -2.21, "ωB97M-V": -1.9}, {"member": "SiCl4", "note": "0.8 per nm²; Cl bonded to the surface's Ti at 2.42 Å; counted from a metastable form of the clean slab; the search also met a lower product of a reaction, at -2.78 eV in r²SCAN+rVV10; its class is unchecked against measurements", "r²SCAN+rVV10": -1.97, "rev-vdW-DF2": -1.62, "RPBE-D3": -1.34, "HSE06-D3": -2.25, "ωB97M-V": -1.92}], "agreement": {"margin": 0.05, "all methods": {"on_each_member's_sign": {"agree": 3, "disagree": 0}, "on_each_pair's_order": {"agree": 2, "disagree": 0, "too_close_to_tell": 1}}, "rev-vdW-DF2 against r²SCAN+rVV10": {"on_each_member's_sign": {"agree": 3, "disagree": 0}, "on_each_pair's_order": {"agree": 2, "disagree": 0, "too_close_to_tell": 1}, "mean_difference": 0.357, "mean_absolute_difference_as_percent_of_the_mean_size": 20.4, "mean_absolute_difference_in_changes_between_members_as_percent_of_their_mean_size": 2.7}, "RPBE-D3 against r²SCAN+rVV10": {"on_each_member's_sign": {"agree": 3, "disagree": 0}, "on_each_pair's_order": {"agree": 2, "disagree": 0, "too_close_to_tell": 1}, "mean_difference": 0.587, "mean_absolute_difference_as_percent_of_the_mean_size": 33.6, "mean_absolute_difference_in_changes_between_members_as_percent_of_their_mean_size": 11.0}, "HSE06-D3 against r²SCAN+rVV10": {"on_each_member's_sign": {"agree": 3, "disagree": 0}, "on_each_pair's_order": {"agree": 2, "disagree": 0, "too_close_to_tell": 1}, "mean_difference": -0.21, "mean_absolute_difference_as_percent_of_the_mean_size": 12.0, "mean_absolute_difference_in_changes_between_members_as_percent_of_their_mean_size": 19.2}, "ωB97M-V against r²SCAN+rVV10": {"on_each_member's_sign": {"agree": 3, "disagree": 0}, "on_each_pair's_order": {"agree": 2, "disagree": 0, "too_close_to_tell": 1}, "mean_difference": 0.0933, "mean_absolute_difference_as_percent_of_the_mean_size": 5.3, "mean_absolute_difference_in_changes_between_members_as_percent_of_their_mean_size": 11.0}}}]}